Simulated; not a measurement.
{"formula": "AgSc(SeO3)2", "space_group": "Pnma", "property": "phonon spectrum", "method": {"name": "harmonic phonons by finite displacements in r²SCAN", "program": "Our DFT code for the forces and phonopy 4.13 for the interpolation, with our own scripts for the force constants and sums", "known_error": "In our tests of r²SCAN, 11 of 136 crystals with a measured structure had an imaginary mode, and in 7 crystals whose lowest mode was at 20i to 73i cm⁻¹, VASP's lay within 9 cm⁻¹ of it."}, "notes": ["The force constants are from frozen waves at 8 distinct wavevectors, on a superlattice that is at least 11 Å across.", "The LO–TO splitting is from Born charges and ε∞ found by perturbation theory in our DFT code with r²SCAN.", "The optical frequencies at Γ are without the shift of the longitudinal modes.", "The zone's boundary is listed only where a wave doubles the cell.", "The dispersion's lines are in the reciprocal axes of the conventional cell, and run from Γ up to the wave that doubles the primitive cell. A point with * is interpolated, which is least sure for the lowest branches, and can make a real mode imaginary. At ζ = 0 the longitudinal modes have their shift for that direction. A mode with * that lies below the lowest calculated one may be the interpolation's own error. Only the lowest and the highest modes are listed, and … stands for the rest.", "A negative frequency is an imaginary one.", "Wavevectors q are in the reciprocal axes of the conventional cell.", "The remaining notes are on the crystal's structure and ground state.", "r²SCAN puts Cu's and Ag's filled d levels too high, so such a compound's gap is typically 0.8 to 1.5 eV too narrow, and can close."], "caution": "Some of these results are doubtful; see the notes after them.", "structure": {"cell": {"a": 12.831, "b": 5.506, "c": 8.124}, "sites": [["Ag", "4c", 0.1179, 0.25, 0.0121], ["Sc", "4c", 0.4006, 0.25, 0.2021], ["Se", "4c", 0.2073, 0.25, 0.4946], ["Se", "4c", 0.4292, 0.25, 0.7821], ["O", "4c", 0.3348, 0.25, 0.4384], ["O", "4c", 0.4753, 0.25, 0.977], ["O", "8d", 0.0029, 0.5143, 0.1971], ["O", "8d", 0.2102, 0.0074, 0.6244]], "relaxed_in": "r²SCAN", "starting_structure": "a guess, made by putting other elements into another crystal's structure, and relaxing or resizing it with learned potentials"}, "values": {"has_imaginary_modes": true, "most_imaginary_frequency_cm-1": -79, "most_imaginary_at": "q = (0, 0, 1/2)", "highest_frequency_cm-1": 889, "optical_frequencies_at_gamma_cm-1": [-78, -78, -78, -61, -19, 37, 46, 47, 50, 50, 51, 51, 52, 58, 60, 62, 66, 67, 69, 71, 74, 74, 76, 86, 87, 92, 95, 99, 101, 106, 108, 119, 126, 129, 138, 141, 142, 143, 148, 152, 158, 173, 174, 176, 176, 193, 202, 203, 210, 211, 219, 233, 233, 241, 246, 256, 264, 276, 278, 284, 292, 293, 301, 306, 306, 321, 326, 331, 340, 349, 350, 361, 377, 385, 387, 387, 390, 391, 395, 402, 404, 404, 408, 412, 415, 455, 467, 484, 493, 510, 512, 513, 522, 671, 672, 680, 682, 696, 697, 699, 701, 710, 719, 720, 747, 747, 764, 791, 824, 829, 839, 846, 851, 854, 861, 868, 868], "highest_longitudinal_frequency_at_gamma_cm-1": 889, "frequencies_at_zone_boundary_cm-1": {"q = (0, 0, 1/2)": [-79, -79, -71, -71, 14, 14, 34, 34, 41, 41, 47, 47, 53, 53, 56, 56, 62, 62, 70, 70, 71, 71, 78, 78, 80, 80, 80, 80, 99, 99, 100, 100, 114, 114, 115, 115, 117, 117, 142, 142, 151, 151, 157, 157, 172, 172, 191, 191, 193, 193, 202, 202, 224, 224, 225, 225, 232, 232, 270, 270, 278, 278, 293, 293, 296, 296, 296, 296, 315, 315, 347, 347, 358, 358, 374, 374, 379, 379, 390, 390, 398, 398, 403, 403, 408, 408, 423, 423, 476, 476, 481, 481, 513, 513, 522, 522, 672, 672, 680, 680, 697, 697, 699, 699, 713, 713, 736, 736, 764, 764, 821, 821, 834, 834, 851, 851, 865, 865, 880, 880], "q = (1/2, 0, 0)": [-79, -79, -70, -70, -2, -2, 33, 33, 40, 40, 43, 43, 48, 48, 52, 52, 59, 59, 62, 62, 69, 69, 78, 78, 80, 80, 86, 86, 89, 89, 92, 92, 114, 114, 126, 126, 128, 128, 143, 143, 146, 146, 154, 154, 173, 173, 186, 186, 195, 195, 198, 198, 220, 220, 235, 235, 241, 241, 266, 266, 276, 276, 284, 284, 304, 304, 317, 317, 320, 320, 336, 336, 350, 350, 370, 370, 388, 388, 390, 390, 391, 391, 403, 403, 409, 409, 412, 412, 474, 474, 502, 502, 512, 512, 521, 521, 671, 671, 681, 681, 697, 697, 700, 700, 720, 720, 747, 747, 757, 757, 806, 806, 844, 844, 850, 850, 857, 857, 868, 868], "q = (1/2, 0, 1/2)": [-79, -79, -71, -71, 20, 20, 31, 31, 39, 39, 45, 45, 56, 56, 57, 57, 61, 61, 66, 66, 72, 72, 73, 73, 83, 83, 84, 84, 101, 101, 102, 102, 115, 115, 115, 115, 116, 116, 138, 138, 151, 151, 156, 156, 178, 178, 189, 189, 193, 193, 203, 203, 213, 213, 232, 232, 248, 248, 250, 250, 279, 279, 293, 293, 295, 295, 296, 296, 330, 330, 337, 337, 358, 358, 377, 377, 377, 377, 389, 389, 403, 403, 405, 405, 408, 408, 412, 412, 480, 480, 480, 480, 516, 516, 519, 519, 673, 673, 680, 680, 698, 698, 699, 699, 713, 713, 736, 736, 764, 764, 814, 814, 844, 844, 845, 845, 865, 865, 880, 880], "q = (0, 1/2, 0)": [-44, -44, -2, -2, 47, 47, 54, 54, 56, 56, 59, 59, 61, 61, 63, 63, 80, 80, 81, 81, 84, 84, 85, 85, 102, 102, 104, 104, 115, 115, 125, 125, 129, 129, 140, 140, 140, 140, 145, 145, 168, 168, 176, 176, 183, 183, 186, 186, 210, 210, 213, 213, 234, 234, 239, 239, 246, 246, 246, 246, 259, 259, 265, 265, 291, 291, 298, 298, 316, 316, 320, 320, 356, 356, 366, 366, 380, 380, 382, 382, 400, 400, 405, 405, 427, 427, 429, 429, 461, 461, 476, 476, 495, 495, 503, 503, 697, 697, 698, 698, 720, 720, 722, 722, 725, 725, 730, 730, 814, 814, 831, 831, 831, 831, 841, 841, 851, 851, 860, 860], "q = (0, 1/2, 1/2)": [-39, -39, -10, -10, 49, 49, 51, 51, 53, 53, 55, 55, 59, 59, 65, 65, 80, 80, 84, 84, 88, 88, 97, 97, 102, 102, 105, 105, 112, 112, 123, 123, 131, 131, 133, 133, 148, 148, 148, 148, 169, 169, 172, 172, 178, 178, 183, 183, 207, 207, 210, 210, 233, 233, 237, 237, 242, 242, 248, 248, 265, 265, 276, 276, 290, 290, 297, 297, 306, 306, 322, 322, 358, 358, 366, 366, 379, 379, 388, 388, 399, 399, 403, 403, 426, 426, 434, 434, 474, 474, 475, 475, 496, 496, 497, 497, 696, 696, 699, 699, 714, 714, 719, 719, 723, 723, 731, 731, 809, 809, 818, 818, 842, 842, 843, 843, 859, 859, 860, 860], "q = (1/2, 1/2, 0)": [-33, -33, -33, -33, 51, 51, 51, 51, 57, 57, 57, 57, 61, 61, 61, 61, 81, 81, 81, 81, 86, 86, 86, 86, 102, 102, 102, 102, 119, 119, 119, 119, 136, 136, 136, 136, 140, 140, 140, 140, 177, 177, 177, 177, 181, 181, 181, 181, 210, 210, 210, 210, 238, 238, 238, 238, 244, 244, 244, 244, 263, 263, 263, 263, 293, 293, 293, 293, 318, 318, 318, 318, 361, 361, 361, 361, 381, 381, 381, 381, 403, 403, 403, 403, 428, 428, 428, 428, 468, 468, 468, 468, 500, 500, 500, 500, 697, 697, 697, 697, 723, 723, 723, 723, 726, 726, 726, 726, 824, 824, 824, 824, 833, 833, 833, 833, 857, 857, 857, 857], "q = (1/2, 1/2, 1/2)": [-30, -30, -30, -30, 50, 50, 50, 50, 54, 54, 54, 54, 61, 61, 61, 61, 80, 80, 80, 80, 93, 93, 93, 93, 103, 103, 103, 103, 117, 117, 117, 117, 135, 135, 135, 135, 146, 146, 146, 146, 168, 168, 168, 168, 182, 182, 182, 182, 210, 210, 210, 210, 232, 232, 232, 232, 245, 245, 245, 245, 271, 271, 271, 271, 293, 293, 293, 293, 314, 314, 314, 314, 361, 361, 361, 361, 385, 385, 385, 385, 400, 400, 400, 400, 431, 431, 431, 431, 475, 475, 475, 475, 497, 497, 497, 497, 698, 698, 698, 698, 716, 716, 716, 716, 727, 727, 727, 727, 814, 814, 814, 814, 842, 842, 842, 842, 860, 860, 860, 860]}, "dispersion_cm-1": {"(ζ, 0, 0)": {"ζ = 0": [-78, -78, -78, -61, -19, 0, 0, 0, 37, 46, 47, 50, 51, 51, 51, 52, 58, 60, "…", 851, 856, 861, 868, 868], "ζ = 1/4*": [-79, -78, -75, -64, -16, 10, 17, 24, 37, 45, 46, 48, 49, 50, 52, "…", 850, 851, 856, 860, 868, 868], "ζ = 1/3*": [-79, -78, -74, -66, -14, 11, 23, 31, 37, 42, 44, 48, 49, 49, 52, "…", 850, 851, 856, 859, 868, 868], "ζ = 1/2": [-79, -79, -70, -70, -1, -1, 33, 33, 40, 40, 43, 43, 48, 48, 52, 52, 59, 59, 62, 62, 69, 69, 78, 78, 80, 80, 86, 86, 89, 89, "…", 806, 806, 844, 844, 850, 850, 857, 857, 868, 868]}, "(0, ζ, 0)": {"ζ = 0": [-78, -78, -78, -61, -19, 0, 0, 0, 40, 46, 47, 50, 50, 51, 51, 52, 58, "…", 851, 854, 861, 868, 868], "ζ = 1/4*": [-50, -41, -21, -18, 28, 31, 47, 47, 50, 52, 54, 56, 57, 61, 61, "…", 846, 850, 857, 864, 867], "ζ = 1/2": [-44, -44, -2, -2, 47, 47, 54, 54, 56, 56, 59, 59, 61, 61, 63, 63, 80, 80, 81, 81, 84, 84, 85, 85, 102, 102, 104, 104, 115, 115, "…", 831, 831, 831, 831, 841, 841, 851, 851, 860, 860]}, "(0, 0, ζ)": {"ζ = 0": [-78, -78, -78, -61, -19, 0, 0, 0, 37, 46, 47, 50, 50, 51, 52, 53, 58, "…", 851, 854, 861, 868, 889], "ζ = 1/4*": [-80, -78, -75, -64, -15, 14, 27, 34, 36, 42, 44, 49, 51, 53, 54, "…", 851, 859, 868, 869, 887], "ζ = 1/3*": [-80, -78, -74, -67, -10, 17, 34, 34, 39, 40, 43, 49, 52, 53, 54, "…", 851, 861, 867, 873, 885], "ζ = 1/2": [-79, -79, -71, -71, 14, 14, 34, 34, 41, 41, 47, 47, 53, 53, 56, 56, 62, 62, 70, 70, 71, 71, 78, 78, 80, 80, 80, 80, 99, 99, "…", 821, 821, 834, 834, 851, 851, 865, 865, 880, 880]}}, "density_of_states": {"bin_width_cm-1": 50, "percent_of_modes": [4, 15, 12, 6, 8, 7, 5, 8, 5, 4, 3, 0, 0, 4, 6, 1, 5, 3], "percent_imaginary": 3.3}, "mean_frequency_cm-1": null, "zero_point_energy_meV_per_atom": null, "vibrational_entropy_J_per_K_mol_atoms": null, "isochoric_heat_capacity_J_per_K_mol_atoms": null}, "ground_state": {"method": "r²SCAN", "program": "our DFT code", "energy_above_hull_meV_per_atom": 0, "magnetic_order": "none"}, "notes_on_the_results": {"notes": ["There are imaginary modes at 8 of the 8 wavevectors that were calculated. The lowest calculated mode is 79i cm⁻¹ at q = (0, 0, 1/2). It has 96% of its kinetic energy on O. O moves furthest. So the crystal would distort at 0 K, unless zero-point motion prevents it. Heat can make such a structure stable, which harmonic phonons can't show.", "The sums over the modes don't count as values, since they need every mode to be real. With every imaginary mode, which is 3.3% of all, taken as a real one of the same size, the sums over the zone give a mean frequency of 331 cm⁻¹, a zero-point energy of 61.5 meV per atom, and at 298 K an entropy of 26.1 and a heat capacity of 19.4 J/(K·mol of atoms). The lowest gap in the spectrum runs from 434 to 455 cm⁻¹."]}, "run_times": {"this_property": ["Our DFT code, r²SCAN single point (40 atoms, 32 k-points): 2.0 min on 4 vCPUs (Intel Xeon).", "Our DFT code, r²SCAN single point, 151 runs: from 15 s (40 atoms, 32 k-points) to 2.3 min (80 atoms, 16 k-points) on 16 vCPUs, summing to 2.2 h.", "Our DFT code, r²SCAN DFPT permittivity and Born charges with their ground state (40 atoms, 16 k-points, further k-points of its own for the field's response): 57 s on 16 vCPUs (Intel Xeon).", "phonopy, phonon spectrum and thermal properties from given force constants (40 atoms): 8 s on 4 vCPUs (AMD EPYC).", "phonopy, phonon density of states from given force constants (40 atoms): 3 s on 4 vCPUs (AMD EPYC).", "phonopy, phonon dispersion from given force constants (40 atoms): 2 s on 4 vCPUs (AMD EPYC).", "Together these used 36 vCPU-hours."]}}